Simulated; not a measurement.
{"material": "Pm-3m YPd₃(111) on C2/c Ta₂O₅(100)", "family": "metals on semiconductors and insulators", "design": {"substrate": "Ta2O5", "film": "YPd3", "fit": 1}, "method": "One abrupt interface between two stoichiometric slabs in vacuum, at 0 K, with the film strained to the substrate. Indices are on the axes of each space group's standard setting. Each crystal was relaxed beforehand in r²SCAN+rVV10 in VASP. The learned potential PET-MAD ranked its faces and endings, and with D3 chose the arrangement, and but for magnetic metals and some other magnets set the film's thinning and inner displacements and each slab's far face, which DFT holds as they are. r²SCAN+rVV10 in our DFT code (PAW, 480 eV, dipole correction) relaxed up to 6 Å on each side of the interface, and the same atoms of each slab alone, for up to three pairs of endings. The values are those of the pair with the highest work of separation less the cost of its two cuts, which is the potential's less what the bare slabs gain in DFT. Band edges are those of the unstrained bulk crystals in HSE06, plus any spin–orbit shift from r²SCAN in VASP, lined up by the atoms' potentials in each slab's middle, and followed to the interface along any field there.", "check_against_measurements": {"summary": "The barriers were compared with published measurements on 249 pairs, whatever face was measured and with a pair's two barriers related by its measured gap, and were 0.45 eV off for electrons and 0.53 for holes (root mean square), with the largest misses on wide gaps. Their differences between two substrates under one metal beat predicting none, though for electrons only narrowly without the gaps of over 5 eV, but those between two metals on one substrate didn't: they were 0.44 eV off against 0.38, though 70% of those measured at 0.2 eV or more had the right sign. The works were compared with those of 62 pairs, mostly from liquid drops on ceramics or glass and then raised by 28% (the median by which the solid metals' calculated surface energies exceed their liquids' measured surface tensions), and were 0.76 J/m² too high on average, most of all on nitrides, SiC and diamond, and their differences were worse than predicting none (1.04 against 0.54 J/m²). The dipole is unchecked. Where two metals' barriers were calculated to differ by 0.65 eV or more, the measured difference was typically a third of that, so a ranking of metals is the calculation's, and may not hold in real contacts. The 25 electron barriers that were calculated at 0.6 eV or less, with 1.5 eV or more for holes, were 0.5 eV too low on average. About a fifth of the library was added after this comparison: most of its magnets, ordered alloys and semimetals, every crystal of over 24 atoms, and those with Pr, Nd or a noble gas. Eleven electron barriers with those metals, seven of them Cr's, were then 0.77 eV off, or 0.43 without Cr on BN, which was 2.2 eV too low. Three more were stopped unfinished.", "properties": {"electron barrier": {"bar": "missed, with an error in a change of substrate of 0.63 eV, against a bar of 0.40 and 1.31 for predicting no change", "least_change_taken_as_resolved": "0.65 eV"}, "hole barrier": {"bar": "missed, with an error in a change of substrate of 0.80 eV, against a bar of 0.40 and 1.71 for predicting no change", "least_change_taken_as_resolved": "0.8 eV"}}, "failed": {"a barrier's change between two metals on one substrate": "an error of 0.44 eV, against a bar of 0.40 and 0.38 for predicting no change", "work of separation": "an error in a change of 1.04 J/m², against a bar of 0.45 and 0.54 for predicting no change"}}, "known_limit": "Against measurements of liquid metals on crystals with a gap, this method's works of separation did worse than predicting no change. They are those of ideal, clean faces, and can be many times the measured ones, above all on diamond, SiC and nitrides. Our DFT code often warns that a k-mesh, which is shifted off Γ, lacks the crystal's symmetry. For 107 bulk crystals with that warning, the HSE06 gaps were within 0.1 eV of VASP's. Its effect on the slabs is untested.", "warnings": ["This is the B form of Ta₂O₅, which is made under pressure, and not the form of usual films.", "Nothing tests how far the two crystals would react in time, or whether this interface could be grown. Other faces, endings or oxygen contents can give very different values."], "substrate": {"formula": "Ta2O5", "space_group": "C2/c", "lattice_lengths_A": [12.798, 4.838, 5.511], "face": "(100)", "cells_in_the_ending": 1, "outer_planes_before_relaxing": "O₂, Ta₂ at 0.8 Å, O₂ at 1.2 Å, O₂ at 2.5 Å", "on_the_relaxed_bare_face": "each element's outermost atom lies at a depth of 0.0 Å for O and 0.8 Å for Ta", "hse06_gap_eV": 4.69, "r2scan_rvv10_gap_without_spin_orbit_coupling_eV": 3.68, "spin_orbit_coupling_included": true, "bare_ionisation_energy_eV": 8.86, "bare_electron_affinity_eV": 4.17}, "film": {"formula": "YPd3", "space_group": "Pm-3m", "lattice_lengths_A": [4.083, 4.083, 4.083], "face": "(111)", "cells_in_the_ending": 1, "outer_planes_before_relaxing": "YPd₃, YPd₃ at 2.4 Å", "on_the_relaxed_bare_face": "each element's outermost atom lies at a depth of 0.0 Å for Y and 0.2 Å for Pd", "note": "The lattice lengths are the unstrained crystal's, and the bare levels the strained film's.", "bare_work_function_eV": 4.1}, "fit": "2 cells of YPd₃(111) on 2 of Ta₂O₅(100), with [10-1] along [001], in 53.3 Å² and 124 atoms; the film is strained by −3.3% and −4.6% in the plane and +3.2% along its normal", "values": {"electron_barrier_eV": 0.42, "hole_barrier_eV": 4.27, "work_of_separation_J_per_m2": 1.39, "shortest_distance_across_A": 2.32, "interface_dipole_eV": -0.49}, "standard_errors": {}, "definitions": {"electron_barrier_eV": "The substrate's conduction edge less the Fermi level.", "hole_barrier_eV": "The Fermi level less the substrate's valence edge.", "work_of_separation_J_per_m2": "The energy to part the interface into two relaxed slabs, with the film still strained.", "shortest_distance_across_A": "The shortest distance between an atom of the substrate and one of the film.", "interface_dipole_eV": "How far joining raises the film's levels against the substrate's, from where a common vacuum level puts them."}, "search": ["the learned potential PET-MAD, with D3's dispersion, relaxed 32 placings, and has a work of separation of 1.58 J/m² for this one", "Ta₂O₅ ends, before relaxing and in one cell of its face, in O₂, Ta₂ at 0.8 Å, O₂ at 1.2 Å, O₂ at 2.5 Å", "YPd₃ ends, before relaxing and in one cell of its face, in YPd₃, YPd₃ at 2.4 Å"], "other_endings": [], "bonding": "shortest distance across 2.32 Å (Y–O, the film's atom first); contacts within 1.17 times their covalent radii and 0.7 Å of both atoms' shortest: Y–O 7.5 per nm² at 2.32–2.42 Å, Pd–Ta 13.1 per nm² at 2.90–3.59 Å", "structure": {"cell_A": [[0.0, 5.511, 0.0], [-9.676, 0.0, 0.0], [0.0, 0.0, 43.2]], "symbols": "O O Ta Ta O O O O O O Ta Ta O O O O Ta Ta O O O O O O Ta Ta O O O O Ta Ta O O O O O O Ta Ta O O O O Ta Ta O O O O O O Ta Ta O O O O Ta Ta O O O O O O Ta Ta O O O O Ta Ta O O O O O O Ta Ta O O Y Pd Pd Pd Y Pd Pd Pd Y Pd Pd Pd Y Pd Pd Pd Y Pd Pd Pd Y Pd Pd Pd Y Pd Pd Pd Y Pd Pd Pd Y Pd Pd Pd Y Pd Pd Pd", "substrate_atoms": 84, "positions_from_the_learned_potential_A": [[-4.7, 5.14, 6.79], [-0.15, 2.39, 6.79], [-3.76, 3.65, 7.6], [-1.08, 0.89, 7.6], [-2.57, 2.12, 7.61], [-2.28, 4.88, 7.61], [-0.5, 0.99, 9.39], [-4.35, 3.74, 9.4], [-2.14, 2.86, 10.73], [-2.7, 0.11, 10.73], [-1.19, 1.34, 11.13], [-3.64, 4.09, 11.13], [-0.35, 5.05, 11.94], [-4.49, 2.29, 11.94], [-2.07, 1.22, 13.05], [-2.77, 3.98, 13.05], [-1.23, 4.94, 13.86], [-3.61, 2.19, 13.86], [-0.27, 3.41, 14.25], [-4.56, 0.66, 14.25], [-2.88, 2.55, 15.59], [-1.96, 5.3, 15.59], [-4.56, 4.44, 16.94], [-0.27, 1.68, 16.94], [-3.61, 2.91, 17.33], [-1.23, 0.15, 17.33], [-2.77, 1.12, 18.14], [-2.07, 3.88, 18.14], [-4.5, 2.78, 19.26], [-0.34, 0.02, 19.27], [-3.64, 0.99, 20.06], [-1.19, 3.76, 20.11], [-2.68, 5.0, 20.45], [-2.16, 2.25, 20.46], [-0.66, 4.09, 21.97], [-4.22, 1.34, 21.92], [-2.32, 0.2, 23.76], [-2.53, 2.93, 23.75], [-1.1, 4.24, 23.82], [-3.77, 1.48, 23.72], [-9.66, 2.66, 24.47], [-4.84, 5.44, 24.47], [-9.54, 5.14, 6.79], [-4.99, 2.39, 6.79], [-8.6, 3.65, 7.6], [-5.92, 0.89, 7.6], [-7.41, 2.12, 7.61], [-7.12, 4.88, 7.61], [-5.33, 0.99, 9.39], [-9.18, 3.74, 9.4], [-6.98, 2.86, 10.73], [-7.54, 0.11, 10.73], [-6.03, 1.34, 11.13], [-8.48, 4.09, 11.13], [-5.19, 5.05, 11.94], [-9.33, 2.29, 11.94], [-6.91, 1.22, 13.05], [-7.6, 3.98, 13.05], [-6.07, 4.94, 13.86], [-8.44, 2.19, 13.86], [-5.11, 3.41, 14.25], [-9.4, 0.66, 14.25], [-7.72, 2.55, 15.59], [-6.8, 5.3, 15.59], [-9.4, 4.44, 16.94], [-5.11, 1.68, 16.94], [-8.44, 2.91, 17.33], [-6.07, 0.15, 17.33], [-7.6, 1.12, 18.14], [-6.91, 3.88, 18.14], [-9.32, 2.82, 19.28], [-5.2, 0.06, 19.27], [-8.46, 0.97, 19.97], [-6.06, 3.72, 19.97], [-7.55, 4.96, 20.49], [-6.97, 2.21, 20.49], [-5.18, 4.15, 21.67], [-9.34, 1.4, 21.66], [-6.96, 0.51, 23.12], [-7.53, 3.26, 23.13], [-6.01, 4.36, 23.29], [-8.49, 1.6, 23.28], [-5.15, 2.84, 24.25], [-9.34, 0.08, 24.23], [-6.43, 1.15, 36.41], [-8.85, 5.28, 36.12], [-6.43, 3.9, 36.11], [-8.85, 2.52, 36.12], [-9.66, 1.14, 33.74], [-7.24, 2.51, 33.81], [-0.01, 3.9, 33.81], [-7.24, 5.29, 33.81], [-8.06, 3.9, 31.37], [-5.64, 5.27, 31.37], [-8.06, 1.14, 31.37], [-5.64, 2.52, 31.37], [-6.45, 1.14, 29.01], [-8.88, 5.29, 28.95], [-6.43, 3.9, 28.96], [-8.87, 2.51, 28.97], [-0.02, 1.15, 26.29], [-7.24, 2.52, 26.65], [-9.62, 3.91, 26.65], [-7.23, 5.28, 26.64], [-1.59, 3.9, 36.41], [-4.01, 2.52, 36.12], [-1.59, 1.14, 36.11], [-4.01, 5.27, 36.12], [-4.83, 3.9, 33.74], [-2.4, 5.27, 33.81], [-4.84, 1.14, 33.81], [-2.4, 2.53, 33.81], [-3.22, 1.14, 31.37], [-0.8, 2.52, 31.37], [-3.22, 3.9, 31.37], [-0.8, 5.27, 31.37], [-1.61, 3.91, 28.98], [-4.04, 2.53, 28.95], [-1.6, 1.16, 28.94], [-4.03, 5.27, 28.97], [-4.78, 3.91, 26.3], [-2.37, 5.3, 26.58], [-4.79, 1.15, 26.66], [-2.41, 2.54, 26.58]], "relaxed_positions_A": [[-4.7, 5.14, 6.79], [-0.15, 2.39, 6.79], [-3.76, 3.65, 7.6], [-1.08, 0.89, 7.6], [-2.57, 2.12, 7.61], [-2.28, 4.88, 7.61], [-0.5, 0.99, 9.39], [-4.35, 3.74, 9.4], [-2.14, 2.86, 10.73], [-2.7, 0.11, 10.73], [-1.19, 1.34, 11.13], [-3.64, 4.09, 11.13], [-0.35, 5.05, 11.94], [-4.49, 2.29, 11.94], [-2.07, 1.22, 13.05], [-2.77, 3.98, 13.05], [-1.23, 4.94, 13.86], [-3.61, 2.19, 13.86], [-0.27, 3.41, 14.25], [-4.56, 0.66, 14.25], [-2.88, 2.55, 15.59], [-1.96, 5.3, 15.59], [-4.56, 4.44, 16.94], [-0.27, 1.68, 16.94], [-3.61, 2.91, 17.33], [-1.23, 0.15, 17.33], [-2.77, 1.12, 18.14], [-2.07, 3.88, 18.14], [-4.5, 2.79, 19.24], [-0.34, 0.03, 19.26], [-3.62, 1.03, 20.09], [-1.14, 3.8, 20.23], [-2.67, 5.02, 20.46], [-2.17, 2.27, 20.48], [-0.6, 4.09, 21.98], [-4.31, 1.34, 21.88], [-2.3, 0.27, 23.63], [-2.58, 3.0, 23.55], [-1.18, 4.25, 24.0], [-3.75, 1.51, 23.67], [-9.72, 2.62, 24.42], [-4.78, 5.44, 24.45], [-9.54, 5.14, 6.79], [-4.99, 2.39, 6.79], [-8.6, 3.65, 7.6], [-5.92, 0.89, 7.6], [-7.41, 2.12, 7.61], [-7.12, 4.88, 7.61], [-5.33, 0.99, 9.39], [-9.18, 3.74, 9.4], [-6.98, 2.86, 10.73], [-7.54, 0.11, 10.73], [-6.03, 1.34, 11.13], [-8.48, 4.09, 11.13], [-5.19, 5.05, 11.94], [-9.33, 2.29, 11.94], [-6.91, 1.22, 13.05], [-7.6, 3.98, 13.05], [-6.07, 4.94, 13.86], [-8.44, 2.19, 13.86], [-5.11, 3.41, 14.25], [-9.4, 0.66, 14.25], [-7.72, 2.55, 15.59], [-6.8, 5.3, 15.59], [-9.4, 4.44, 16.94], [-5.11, 1.68, 16.94], [-8.44, 2.91, 17.33], [-6.07, 0.15, 17.33], [-7.6, 1.12, 18.14], [-6.91, 3.88, 18.14], [-9.31, 2.82, 19.26], [-5.19, 0.07, 19.25], [-8.48, 1.0, 19.98], [-6.04, 3.75, 20.0], [-7.54, 4.99, 20.46], [-6.97, 2.23, 20.47], [-5.2, 4.14, 21.69], [-9.32, 1.41, 21.66], [-6.96, 0.5, 23.14], [-7.51, 3.24, 23.2], [-6.01, 4.36, 23.34], [-8.5, 1.58, 23.3], [-5.12, 2.84, 24.28], [-9.36, 0.07, 24.22], [-6.43, 1.14, 36.39], [-8.85, 5.28, 36.1], [-6.43, 3.9, 36.1], [-8.85, 2.51, 36.1], [-9.67, 1.14, 33.73], [-7.24, 2.51, 33.79], [-0.01, 3.89, 33.79], [-7.25, 5.28, 33.79], [-8.06, 3.89, 31.36], [-5.64, 5.27, 31.36], [-8.06, 1.14, 31.36], [-5.64, 2.52, 31.36], [-6.47, 1.14, 28.99], [-8.89, 5.29, 28.93], [-6.45, 3.9, 28.91], [-8.89, 2.51, 28.94], [-0.04, 1.17, 26.27], [-7.29, 2.51, 26.61], [-9.69, 3.92, 26.63], [-7.26, 5.25, 26.59], [-1.59, 3.9, 36.39], [-4.02, 2.52, 36.1], [-1.6, 1.14, 36.1], [-4.02, 5.27, 36.1], [-4.83, 3.89, 33.73], [-2.41, 5.26, 33.79], [-4.85, 1.14, 33.79], [-2.41, 2.53, 33.79], [-3.22, 1.14, 31.36], [-0.8, 2.51, 31.36], [-3.22, 3.89, 31.36], [-0.81, 5.27, 31.36], [-1.63, 3.91, 28.97], [-4.05, 2.51, 28.9], [-1.62, 1.15, 28.91], [-4.05, 5.26, 28.94], [-4.8, 3.9, 26.31], [-2.38, 5.29, 26.5], [-4.82, 1.13, 26.62], [-2.44, 2.54, 26.53]], "largest_force_eV_per_A": 0.074}, "run_times": ["structure search with the learned potential PET-MAD and D3 (124 atoms): 191 s on 16 vCPUs (AMD EPYC).", "r²SCAN+rVV10 potentials and edges of a bulk crystal in our DFT code (14 atoms): 9 s on 16 vCPUs (Intel Xeon).", "HSE06 band edges of a bulk crystal in our DFT code (14 atoms): 10 s on 16 vCPUs (AMD EPYC).", "r²SCAN+rVV10 relaxation of a slab in our DFT code, 3 runs (40 to 124 atoms): 108 to 588 s each on 16 vCPUs (AMD EPYC, Intel Xeon).", "r²SCAN+rVV10 single point of a slab in our DFT code, 3 runs (40 to 124 atoms): 62 to 815 s each on 16 vCPUs (AMD EPYC, Intel Xeon)."]}